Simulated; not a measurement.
{"formula": "HfNi6Ga6", "space_group": "Immm", "property": "orbital make-up of the electronic states", "method": {"name": "r²SCAN, with Löwdin's projections of the states", "program": "our DFT code", "known_error": "In our tests on 61 crystals, our DFT code and VASP agreed within 0.05 eV on a centre and 1 point on a share nine times in ten, but another choice of orbitals often changes a share by 10 to 60% of itself, and typically moves a centre by 0.1 eV, or by 0.3 for an early metal's d and 0.7 for a metal's p."}, "notes": ["Our DFT code projects the states on free atoms' orbitals, made orthogonal by Löwdin's method, and our own script averages over energy, so counts and shares are approximate.", "A shell's centre is the mean energy of the middle 80% of its filled states, over all its element's atoms, and its marks are the means around their 10% and 90% points. Its count includes its share of the bonds, so a formally empty shell has one too.", "Energies are from the Fermi level, and states are counted down to −12 eV, or −17 for Hf 5d, Ga 4s and Ga 4p. A shell may have gaps between its marks, so its centre is a mean and needn't be a level. Weight in a distant band can pull a mark far out, and the centre too.", "Densities of states are of both spins, and are converged to about 5%, except beside narrow peaks and in dips. Those at the Fermi level are averaged over about 0.1 eV, so beside a steep edge they take in its tail.", "The rest of the states lies in shells that aren't named, such as most elements' outer s, or in no orbital, as between the atoms. Most metals' empty p shells aren't projected on, so their neighbours' counts and shares take in part of that weight.", "These states are calculated without spin–orbit coupling, which would split Hf 5d."], "caution": "The crystal's structure or ground state is in some doubt; see the notes after the results.", "structure": {"cell": {"a": 4.924, "b": 8.066, "c": 8.494}, "sites": [["Hf", "2a", 0, 0, 0], ["Ni", "4h", 0, 0.262, 0.5], ["Ni", "8k", 0.25, 0.25, 0.25], ["Ga", "4g", 0, 0.3395, 0], ["Ga", "4i", 0, 0, 0.3424], ["Ga", "4j", 0.5, 0, 0.1794]], "relaxed_in": "r²SCAN", "starting_structure": "a guess, made by putting other elements into another crystal's structure, and relaxing or resizing it with learned potentials"}, "values": {"filled_shells": {"Hf 5d": {"electrons_per_atom": 3.2, "centre_eV": -2.91, "lower_mark_eV": -7.0, "upper_mark_eV": -0.4}, "Ni 3d": {"electrons_per_atom": 8.8, "centre_eV": -2.18, "lower_mark_eV": -3.9, "upper_mark_eV": -0.9}, "Ga 4s": {"electrons_per_atom": 1.1, "centre_eV": -7.02, "lower_mark_eV": -10.4, "upper_mark_eV": -2.7}, "Ga 4p": {"electrons_per_atom": 2.3, "centre_eV": -4.1, "lower_mark_eV": -8.7, "upper_mark_eV": -0.9}}, "states_at_the_fermi_level_per_eV_per_atom": 0.53, "mean_states_per_eV_per_atom_in_ranges_from_the_fermi_level": {"−1.5 to 0 eV": 1.07, "−0.3 to 0 eV": 0.52, "0 to 0.3 eV": 0.47, "0 to 1.5 eV": 0.39}, "shares_at_the_fermi_level_percent": {"Ni 3d": 53, "Ga 4p": 28, "Hf 5d": 13, "Ga 4s": 3, "the rest": 4}, "states_at_the_fermi_level_per_eV_per_atom_of_its_element": {"Hf 5d": 0.88, "Ni 3d": 0.6, "Ga 4s": 0.036, "Ga 4p": 0.32}}, "ground_state": {"method": "r²SCAN", "program": "our DFT code", "energy_above_hull_meV_per_atom": 40, "magnetic_order": "ferromagnetic", "kind_of_order_is_decided_in_this_method": false}, "notes_on_the_results": {"notes": ["Within 1.5 eV of the Fermi level the density of states, per eV and atom and averaged over about 0.1 eV, is highest (2.27) at −1.30 eV. It stays above half of that from −1.68 to −0.98 eV, which reaches beyond those 1.5 eV. Within 1.5 eV of the Fermi level it is lowest (0.24) at +1.20 eV.", "The remaining notes are on the crystal's structure and ground state.", "The magnetic order is undecided, since the lowest states are too close to rank with confidence. DFT often gives a metal weak moments that the real one lacks, so this one's may not be real."]}, "run_times": {"this_property": ["Our DFT code, r²SCAN single point with density of states (13 atoms, 8×8×8 k-mesh, 16×16×16 k-mesh for the density of states, spin-polarised): 3.1 min on 16 vCPUs (AMD EPYC)."]}}